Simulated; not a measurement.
{"formula": "HfGa2Al", "space_group": "I-4m2", "property": "orbital make-up of the electronic states", "method": {"name": "r²SCAN, with Löwdin's projections of the states", "program": "our DFT code", "known_error": "In our tests on 61 crystals, our DFT code and VASP agreed within 0.05 eV on a centre and 1 point on a share nine times in ten, but another choice of orbitals often changes a share by 10 to 60% of itself, and typically moves a centre by 0.1 eV, or by 0.3 for an early metal's d and 0.7 for a metal's p."}, "notes": ["Our DFT code projects the states on free atoms' orbitals, made orthogonal by Löwdin's method, and our own script averages over energy, so counts and shares are approximate.", "A shell's centre is the mean energy of the middle 80% of its filled states, over all its element's atoms, and its marks are the means around their 10% and 90% points. Its count includes its share of the bonds, so a formally empty shell has one too.", "Energies are from the Fermi level, and states are counted down to −17 eV. A shell may have gaps between its marks, so its centre is a mean and needn't be a level. Weight in a distant band can pull a mark far out, and the centre too.", "Densities of states are of both spins, and are converged to about 5%, except beside narrow peaks and in dips. Those at the Fermi level are averaged over about 0.1 eV, so beside a steep edge they take in its tail.", "The rest of the states lies in shells that aren't named, such as most elements' outer s, or in no orbital, as between the atoms. Most metals' empty p shells aren't projected on, so their neighbours' counts and shares take in part of that weight.", "These states are calculated without spin–orbit coupling, which would split Hf 5d."], "values": {"filled_shells": {"Hf 5d": {"electrons_per_atom": 3.4, "centre_eV": -2.25, "lower_mark_eV": -6.4, "upper_mark_eV": -0.5}, "Ga 4s": {"electrons_per_atom": 1.0, "centre_eV": -6.29, "lower_mark_eV": -9.7, "upper_mark_eV": -2.2}, "Ga 4p": {"electrons_per_atom": 2.1, "centre_eV": -3.5, "lower_mark_eV": -8.1, "upper_mark_eV": -0.9}, "Al 3p": {"electrons_per_atom": 2.0, "centre_eV": -3.71, "lower_mark_eV": -8.7, "upper_mark_eV": -0.9}}, "states_at_the_fermi_level_per_eV_per_atom": 0.25, "mean_states_per_eV_per_atom_in_ranges_from_the_fermi_level": {"−1.5 to 0 eV": 0.53, "−0.3 to 0 eV": 0.28, "0 to 0.3 eV": 0.23, "0 to 1.5 eV": 0.21}, "shares_at_the_fermi_level_percent": {"Hf 5d": 55, "Ga 4p": 26, "Al 3p": 12, "Ga 4s": 3, "the rest": 4}, "states_at_the_fermi_level_per_eV_per_atom_of_its_element": {"Hf 5d": 0.55, "Ga 4s": 0.017, "Ga 4p": 0.13, "Al 3p": 0.12}}, "structure": {"cell": {"a": 3.861, "c": 9.032}, "sites": [["Hf", "2a", 0, 0, 0], ["Ga", "2b", 0, 0, 0.5], ["Ga", "2c", 0, 0.5, 0.25], ["Al", "2d", 0, 0.5, 0.75]], "relaxed_in": "r²SCAN", "starting_structure": "a guess, made by putting other elements into another crystal's structure, and relaxing or resizing it with learned potentials"}, "ground_state": {"method": "r²SCAN", "program": "our DFT code", "energy_above_hull_meV_per_atom": 0, "magnetic_order": "none"}, "notes_on_the_results": {"notes": ["Within 1.5 eV of the Fermi level the density of states, per eV and atom and averaged over about 0.1 eV, is highest (0.79) at −1.35 eV. It stays above half of that from −2.48 to −0.43 eV, which reaches beyond those 1.5 eV. Within 1.5 eV of the Fermi level it is lowest (0.15) at +1.10 eV."]}, "run_times": {"this_property": ["Our DFT code, r²SCAN single point with density of states (4 atoms, 10×10×10 k-mesh, 19×19×19 k-mesh for the density of states): 45 s on 4 vCPUs (AMD EPYC)."]}}